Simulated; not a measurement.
{"formula": "Sc(NO3)3", "space_group": "P2_1/c", "property": "orbital make-up of the electronic states", "method": {"name": "r²SCAN+rVV10, with Löwdin's projections of the states", "program": "our DFT code", "known_error": "In our tests on 61 crystals, our DFT code and VASP agreed within 0.05 eV on a centre and 1 point on a share nine times in ten, but another choice of orbitals often changes a share by 10 to 60% of itself, and typically moves a centre by 0.1 eV, or by 0.3 for an early metal's d and 0.7 for a metal's p."}, "notes": ["Our DFT code projects the states on free atoms' orbitals, made orthogonal by Löwdin's method, and our own script averages over energy, so counts and shares are approximate.", "A shell's centre is the mean energy of the middle 80% of its filled states, over all its element's atoms, and its marks are the means around their 10% and 90% points. Its count includes its share of the bonds, so a formally empty shell has one too.", "What a shell has below the lowest energy that is counted, as in the 2s bands of N, O and F, is left out, so its count can be short.", "Energies are from the valence-band top, and states are counted down to −12 eV. A shell may have gaps between its marks, so its centre is a mean and needn't be a level. Weight in a distant band can pull a mark far out, and the centre too.", "The shares of the highest filled and the lowest empty state are means over any states that are degenerate with them. Those within 0.3 eV can differ, since a flatter band nearby can outweigh that state.", "The rest of the states lies in shells that aren't named, such as most elements' outer s, or in no orbital, as between the atoms. Most metals' empty p shells aren't projected on, so their neighbours' counts and shares take in part of that weight.", "The d shell of Sc is wide enough to take in part of the neighbours' states, so its weight in the filled states can be too high.", "The remaining notes are on the crystal's structure and ground state.", "The gap in r²SCAN+rVV10 is typically 20 to 30% too narrow, by our tests."], "structure": {"cell": {"a": 10.813, "b": 5.811, "c": 9.256, "beta": 96.69}, "sites": [["Sc", "4e", 0.2305, 0.1823, 0.2285], ["N", "4e", 0.0126, 0.1127, 0.6737], ["N", "4e", 0.2818, 0.7385, 0.2188], ["N", "4e", 0.3913, 0.2153, 1.0116], ["O", "4e", 0.0562, 0.252, 0.0861], ["O", "4e", 0.0828, 0.0674, 0.7886], ["O", "4e", 0.093, 0.5328, 0.8531], ["O", "4e", 0.2112, 0.6646, 0.6188], ["O", "4e", 0.2743, 0.2385, 0.9643], ["O", "4e", 0.3092, 0.5324, 0.2124], ["O", "4e", 0.3249, 0.6395, 0.8238], ["O", "4e", 0.412, 0.1577, 0.1434], ["O", "4e", 0.4714, 0.2528, 0.4339]], "relaxed_in": "r²SCAN+rVV10", "starting_structure": "a guess, made by putting other elements into another crystal's structure, and relaxing or resizing it with learned potentials"}, "values": {"filled_shells": {"Sc 3d": {"electrons_per_atom": 1.2, "centre_eV": -3.4, "lower_mark_eV": -8.6, "upper_mark_eV": -0.5}, "N 2p": {"electrons_per_atom": 1.8, "centre_eV": -7.57, "lower_mark_eV": -8.2, "upper_mark_eV": -6.9}, "O 2p": {"electrons_per_atom": 4.4, "centre_eV": -3.07, "lower_mark_eV": -8.2, "upper_mark_eV": -0.5}}, "shares_within_0.3_eV_of_the_valence_band_top_percent": {"O 2p": 97, "Sc 3d": 2, "the rest": 1}, "shares_within_0.3_eV_of_the_conduction_band_bottom_percent": {"O 2p": 45, "N 2p": 35, "Sc 3d": 16, "the rest": 3}, "shares_of_the_highest_filled_state_percent": {"O 2p": 98, "Sc 3d": 1, "the rest": 1}, "shares_of_the_lowest_empty_state_percent": {"O 2p": 42, "N 2p": 36, "Sc 3d": 18, "the rest": 3}}, "ground_state": {"method": "r²SCAN+rVV10", "program": "our DFT code", "energy_above_hull_meV_per_atom": 0, "magnetic_order": "none"}, "run_times": {"this_property": ["Our DFT code, r²SCAN+rVV10 single point with density of states (52 atoms, 45 k-points, 360-point k-mesh for the density of states): 1.8 min on 16 vCPUs (AMD EPYC)."]}}